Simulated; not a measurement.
{"material": "Pm-3n V₃Ge(100) on P3₁21 GeO₂(10-11)", "family": "metals on semiconductors and insulators", "design": {"substrate": "GeO2 P3_121", "film": "V3Ge", "fit": 1}, "method": "One abrupt interface between two stoichiometric slabs in vacuum, at 0 K, with the film strained to the substrate. Indices are on the axes of each space group's standard setting. Each crystal was relaxed beforehand in r²SCAN+rVV10 in VASP. The learned potential PET-MAD ranked its faces and endings, and with D3 chose the arrangement, and but for magnetic metals and some other magnets set the film's thinning and inner displacements and each slab's far face, which DFT holds as they are. r²SCAN+rVV10 in our DFT code (PAW, 480 eV, dipole correction) relaxed up to 6 Å on each side of the interface, and the same atoms of each slab alone, for up to three pairs of endings. The values are those of the pair with the highest work of separation less the cost of its two cuts, which is the potential's less what the bare slabs gain in DFT. Band edges are those of the unstrained bulk crystals in HSE06, plus any spin–orbit shift from r²SCAN in VASP, lined up by the atoms' potentials in each slab's middle, and followed to the interface along any field there.", "check_against_measurements": {"summary": "The barriers were compared with published measurements on 249 pairs, whatever face was measured and with a pair's two barriers related by its measured gap, and were 0.45 eV off for electrons and 0.53 for holes (root mean square), with the largest misses on wide gaps. Their differences between two substrates under one metal beat predicting none, though for electrons only narrowly without the gaps of over 5 eV, but those between two metals on one substrate didn't: they were 0.44 eV off against 0.38, though 70% of those measured at 0.2 eV or more had the right sign. The works were compared with those of 62 pairs, mostly from liquid drops on ceramics or glass and then raised by 28% (the median by which the solid metals' calculated surface energies exceed their liquids' measured surface tensions), and were 0.76 J/m² too high on average, most of all on nitrides, SiC and diamond, and their differences were worse than predicting none (1.04 against 0.54 J/m²). The dipole is unchecked. Where two metals' barriers were calculated to differ by 0.65 eV or more, the measured difference was typically a third of that, so a ranking of metals is the calculation's, and may not hold in real contacts. The 25 electron barriers that were calculated at 0.6 eV or less, with 1.5 eV or more for holes, were 0.5 eV too low on average. About a fifth of the library was added after this comparison: most of its magnets, ordered alloys and semimetals, every crystal of over 24 atoms, and those with Pr, Nd or a noble gas. Eleven electron barriers with those metals, seven of them Cr's, were then 0.77 eV off, or 0.43 without Cr on BN, which was 2.2 eV too low. Three more were stopped unfinished.", "properties": {"electron barrier": {"bar": "missed, with an error in a change of substrate of 0.63 eV, against a bar of 0.40 and 1.31 for predicting no change", "least_change_taken_as_resolved": "0.65 eV"}, "hole barrier": {"bar": "missed, with an error in a change of substrate of 0.80 eV, against a bar of 0.40 and 1.71 for predicting no change", "least_change_taken_as_resolved": "0.8 eV"}}, "failed": {"a barrier's change between two metals on one substrate": "an error of 0.44 eV, against a bar of 0.40 and 0.38 for predicting no change", "work of separation": "an error in a change of 1.04 J/m², against a bar of 0.45 and 0.54 for predicting no change"}}, "known_limit": "Against measurements of liquid metals on crystals with a gap, this method's works of separation did worse than predicting no change. They are those of ideal, clean faces, and can be many times the measured ones, above all on diamond, SiC and nitrides.", "warnings": ["V₃Ge is taken to have no magnetic order, and so has no spin here, whether or not r²SCAN would give it a moment.", "Nothing tests how far the two crystals would react in time, or whether this interface could be grown. Other faces, endings or oxygen contents can give very different values."], "caution": "Some of these results are doubtful; see the notes after them.", "substrate": {"formula": "GeO2", "space_group": "P3_121", "lattice_lengths_A": [4.927, 4.927, 5.651], "face": "(10-11)", "cells_in_the_ending": 1, "outer_planes_before_relaxing": "O, GeO at 0.9 Å, GeO₂ at 1.3 Å, GeO at 1.8 Å", "on_the_relaxed_bare_face": "each element's outermost atom lies at a depth of 0.0 Å for O and 1.0 Å for Ge", "hse06_gap_eV": 5.43, "r2scan_rvv10_gap_without_spin_orbit_coupling_eV": 4.14, "spin_orbit_coupling_included": true, "bare_ionisation_energy_eV": 9.33, "bare_electron_affinity_eV": 3.9}, "film": {"formula": "V3Ge", "space_group": "Pm-3n", "lattice_lengths_A": [4.73, 4.73, 4.73], "face": "(100)", "cells_in_the_ending": 1, "outer_planes_before_relaxing": "V, V₂Ge at 1.2 Å, V at 2.4 Å", "on_the_relaxed_bare_face": "each element's outermost atom lies at a depth of 0.0 Å for V and 0.9 Å for Ge", "note": "The lattice lengths are the unstrained crystal's, and the bare levels the strained film's.", "bare_work_function_eV": 3.81}, "fit": "3 cells of V₃Ge(100) on 2 of GeO₂(10-11), with [010] along [1-210], in 69.8 Å² and 168 atoms; the film is strained by +4.2% and −0.2% in the plane and −1.3% along its normal", "values": {"electron_barrier_eV": 0.4, "hole_barrier_eV": 5.03, "work_of_separation_J_per_m2": 2.68, "shortest_distance_across_A": 1.93, "interface_dipole_eV": -0.49}, "standard_errors": {"electron_barrier_eV": 0.2, "hole_barrier_eV": 0.2, "interface_dipole_eV": 0.2}, "definitions": {"electron_barrier_eV": "The substrate's conduction edge less the Fermi level.", "hole_barrier_eV": "The Fermi level less the substrate's valence edge.", "work_of_separation_J_per_m2": "The energy to part the interface into two relaxed slabs, with the film still strained.", "shortest_distance_across_A": "The shortest distance between an atom of the substrate and one of the film.", "interface_dipole_eV": "How far joining raises the film's levels against the substrate's, from where a common vacuum level puts them.", "standard_errors": "Rough allowances for tied endings, a field in a slab, charge in r²SCAN's bands or a semimetal's gap on the k-mesh. They aren't statistical, and leave out the method's own error."}, "search": ["the learned potential PET-MAD, with D3's dispersion, relaxed 32 placings of 2 pairs of endings, and has a work of separation of 3.04 J/m² for this one", "GeO₂ ends, before relaxing and in one cell of its face, in O, GeO at 0.9 Å, GeO₂ at 1.3 Å, GeO at 1.8 Å", "V₃Ge ends, before relaxing and in one cell of its face, in V, V₂Ge at 1.2 Å, V at 2.4 Å"], "other_endings": ["in the same DFT with V₃Ge ending in V₂Ge, V at 1.2 Å, V₂Ge at 2.4 Å, which ranks 0.13 J/m² behind: electron barrier 0.53 eV, hole barrier 4.90 eV, dipole −0.27 eV and work of separation 2.61 J/m², with a bare work function of 4.17 eV for V₃Ge and V–O nearest across (its joined cell's furthest atom, of O, moved 0.96 Å; less sure, for charge in r²SCAN's own bands, states deep in a bare slab's gap and a rearranged bare slab)"], "bonding": "shortest distance across 1.93 Å (V–O, the film's atom first); contacts within 1.17 times their covalent radii and 0.7 Å of both atoms' shortest: V–O 14.3 per nm² at 1.93–2.46 Å, V–Ge 7.2 per nm² at 2.38–3.03 Å", "structure": {"cell_A": [[4.927, 0.0, 0.0], [0.0, 14.162, 0.0], [0.0, 0.0, 44.8]], "symbols": "O O Ge O Ge O Ge O O O O Ge O Ge O Ge O O O O Ge O Ge O Ge O O O O Ge O Ge O Ge O O O O Ge O Ge O Ge O O O O Ge O Ge O Ge O O O O Ge O Ge O Ge O O O O Ge O Ge O Ge O O O O Ge O Ge O Ge O O O O Ge O Ge O Ge O O O O Ge O Ge O Ge O O O O Ge O Ge O Ge O O V V Ge V V V Ge V V V Ge V V V Ge V V V Ge V V V Ge V V V Ge V V V Ge V V V Ge V V V Ge V V V Ge V V V Ge V V V Ge V V V Ge V V V Ge V", "substrate_atoms": 108, "positions_from_the_learned_potential_A": [[1.52, 1.93, 6.94], [4.48, 4.03, 7.64], [3.96, 14.14, 9.03], [2.32, 5.78, 8.23], [0.6, 2.66, 8.09], [4.75, 6.81, 8.78], [3.93, 5.26, 8.68], [4.39, 1.62, 9.09], [1.4, 3.35, 9.57], [3.9, 4.8, 10.39], [1.8, 6.72, 10.99], [1.16, 2.75, 11.16], [2.0, 1.22, 11.46], [2.81, 5.28, 11.63], [4.5, 2.46, 11.85], [3.62, 1.0, 12.05], [1.73, 4.05, 12.2], [3.76, 5.78, 12.98], [3.76, 0.46, 13.69], [1.73, 2.19, 14.48], [3.56, 5.3, 14.66], [4.37, 3.77, 14.95], [2.73, 0.87, 15.04], [1.91, 5.05, 15.14], [1.1, 3.52, 15.43], [4.19, 6.62, 15.6], [3.76, 1.27, 16.39], [1.3, 3.04, 17.1], [4.19, 4.77, 17.89], [3.56, 0.79, 18.06], [1.91, 6.34, 18.35], [0.26, 3.44, 18.45], [1.91, 0.54, 18.54], [3.56, 6.09, 18.83], [4.19, 2.12, 19.01], [1.3, 3.85, 19.79], [3.76, 5.61, 20.51], [4.2, 0.24, 21.41], [1.08, 3.35, 21.44], [1.86, 1.82, 21.8], [2.74, 5.96, 21.85], [4.36, 3.11, 21.98], [3.53, 1.6, 22.25], [1.77, 4.62, 22.43], [3.9, 6.27, 23.15], [3.56, 1.24, 23.97], [1.89, 3.16, 25.74], [3.55, 5.98, 24.82], [4.35, 4.64, 25.68], [2.63, 1.6, 25.38], [1.83, 5.89, 25.04], [1.13, 4.91, 26.38], [1.65, 0.21, 25.99], [3.86, 1.71, 26.66], [3.99, 9.01, 6.94], [2.02, 11.11, 7.64], [1.49, 7.06, 9.03], [4.78, 12.87, 8.23], [3.07, 9.74, 8.09], [2.28, 13.89, 8.78], [1.46, 12.34, 8.68], [1.93, 8.7, 9.09], [3.87, 10.43, 9.57], [1.43, 11.88, 10.39], [4.27, 13.8, 10.99], [3.62, 9.83, 11.16], [4.47, 8.3, 11.46], [0.34, 12.36, 11.63], [2.04, 9.54, 11.85], [1.15, 8.08, 12.05], [4.19, 11.13, 12.2], [1.3, 12.86, 12.98], [1.3, 7.54, 13.69], [4.19, 9.28, 14.48], [1.1, 12.38, 14.66], [1.91, 10.85, 14.95], [0.26, 7.95, 15.04], [4.37, 12.13, 15.14], [3.56, 10.6, 15.43], [1.73, 13.71, 15.6], [1.3, 8.36, 16.39], [3.76, 10.12, 17.1], [1.73, 11.85, 17.89], [1.1, 7.87, 18.06], [4.37, 13.42, 18.35], [2.73, 10.52, 18.45], [4.37, 7.62, 18.54], [1.1, 13.17, 18.83], [1.73, 9.2, 19.01], [3.76, 10.93, 19.79], [1.3, 12.69, 20.51], [1.73, 7.28, 21.32], [3.56, 10.43, 21.44], [4.35, 8.9, 21.79], [0.28, 13.05, 21.88], [1.89, 10.19, 21.89], [1.1, 8.66, 22.16], [4.19, 11.74, 22.41], [1.22, 13.39, 23.35], [1.33, 8.25, 23.85], [4.27, 10.07, 24.78], [0.95, 12.97, 25.02], [1.93, 11.71, 25.79], [0.37, 8.72, 25.19], [4.25, 12.73, 25.59], [3.7, 11.0, 26.2], [4.11, 7.45, 25.72], [1.52, 9.05, 26.5], [3.97, 10.32, 37.74], [1.59, 10.32, 37.74], [0.32, 7.96, 37.86], [2.78, 7.96, 36.85], [0.32, 9.17, 35.55], [0.31, 6.74, 35.56], [2.78, 10.31, 35.49], [2.78, 7.95, 34.37], [4.02, 10.31, 33.23], [1.54, 10.31, 33.23], [0.32, 7.95, 33.23], [2.78, 7.98, 32.1], [0.28, 9.17, 30.92], [0.31, 6.74, 30.95], [2.72, 10.31, 30.87], [2.7, 7.98, 29.61], [3.95, 10.34, 28.58], [1.52, 10.22, 28.32], [0.22, 7.92, 28.69], [2.78, 7.88, 27.36], [3.97, 5.6, 37.74], [1.59, 5.6, 37.74], [0.32, 3.24, 37.86], [2.78, 3.24, 36.85], [0.32, 4.45, 35.55], [0.31, 2.02, 35.56], [2.78, 5.59, 35.49], [2.78, 3.23, 34.37], [4.02, 5.59, 33.23], [1.54, 5.59, 33.23], [0.32, 3.23, 33.23], [2.79, 3.22, 32.1], [0.34, 4.45, 30.95], [0.35, 2.0, 30.95], [2.78, 5.6, 30.94], [2.89, 3.21, 29.64], [4.11, 5.53, 28.71], [1.67, 5.66, 28.62], [0.49, 3.24, 28.71], [3.21, 3.48, 27.36], [3.97, 0.88, 37.74], [1.59, 0.88, 37.74], [0.32, 12.68, 37.86], [2.78, 12.68, 36.85], [0.32, 13.89, 35.55], [0.31, 11.46, 35.56], [2.78, 0.87, 35.49], [2.78, 12.67, 34.37], [4.02, 0.87, 33.23], [1.54, 0.87, 33.23], [0.32, 12.67, 33.23], [2.78, 12.66, 32.08], [0.35, 13.86, 30.89], [0.27, 11.48, 30.88], [2.82, 0.85, 30.91], [2.73, 12.66, 29.61], [3.92, 1.0, 28.46], [1.56, 0.78, 28.66], [0.25, 12.68, 28.59], [2.71, 13.04, 27.38]], "relaxed_positions_A": [[1.52, 1.93, 6.94], [4.48, 4.03, 7.64], [3.96, 14.14, 9.03], [2.32, 5.78, 8.23], [0.6, 2.66, 8.09], [4.75, 6.81, 8.78], [3.93, 5.26, 8.68], [4.39, 1.62, 9.09], [1.4, 3.35, 9.57], [3.9, 4.8, 10.39], [1.8, 6.72, 10.99], [1.16, 2.75, 11.16], [2.0, 1.22, 11.46], [2.81, 5.28, 11.63], [4.5, 2.46, 11.85], [3.62, 1.0, 12.05], [1.73, 4.05, 12.2], [3.76, 5.78, 12.98], [3.76, 0.46, 13.69], [1.73, 2.19, 14.48], [3.56, 5.3, 14.66], [4.37, 3.77, 14.95], [2.73, 0.87, 15.04], [1.91, 5.05, 15.14], [1.1, 3.52, 15.43], [4.19, 6.62, 15.6], [3.76, 1.27, 16.39], [1.3, 3.04, 17.1], [4.19, 4.77, 17.89], [3.56, 0.79, 18.06], [1.91, 6.34, 18.35], [0.26, 3.44, 18.45], [1.91, 0.54, 18.54], [3.56, 6.09, 18.83], [4.19, 2.12, 19.01], [1.3, 3.85, 19.79], [3.76, 5.61, 20.51], [4.21, 0.25, 21.35], [1.09, 3.35, 21.46], [1.88, 1.82, 21.77], [2.75, 5.98, 21.88], [4.37, 3.1, 21.95], [3.54, 1.59, 22.25], [1.78, 4.63, 22.41], [3.9, 6.3, 23.16], [3.63, 1.17, 23.94], [1.98, 3.13, 25.64], [3.56, 6.0, 24.85], [4.4, 4.67, 25.66], [2.69, 1.56, 25.37], [1.84, 5.91, 25.01], [1.15, 5.05, 26.45], [1.69, 0.18, 25.91], [3.87, 1.69, 26.68], [3.99, 9.01, 6.94], [2.02, 11.11, 7.64], [1.49, 7.06, 9.03], [4.78, 12.87, 8.23], [3.07, 9.74, 8.09], [2.28, 13.89, 8.78], [1.46, 12.34, 8.68], [1.93, 8.7, 9.09], [3.87, 10.43, 9.57], [1.43, 11.88, 10.39], [4.27, 13.8, 10.99], [3.62, 9.83, 11.16], [4.47, 8.3, 11.46], [0.34, 12.36, 11.63], [2.04, 9.54, 11.85], [1.15, 8.08, 12.05], [4.19, 11.13, 12.2], [1.3, 12.86, 12.98], [1.3, 7.54, 13.69], [4.19, 9.28, 14.48], [1.1, 12.38, 14.66], [1.91, 10.85, 14.95], [0.26, 7.95, 15.04], [4.37, 12.13, 15.14], [3.56, 10.6, 15.43], [1.73, 13.71, 15.6], [1.3, 8.36, 16.39], [3.76, 10.12, 17.1], [1.73, 11.85, 17.89], [1.1, 7.87, 18.06], [4.37, 13.42, 18.35], [2.73, 10.52, 18.45], [4.37, 7.62, 18.54], [1.1, 13.17, 18.83], [1.73, 9.2, 19.01], [3.76, 10.93, 19.79], [1.3, 12.69, 20.51], [1.74, 7.29, 21.32], [3.55, 10.43, 21.46], [4.35, 8.89, 21.74], [0.27, 13.06, 21.88], [1.88, 10.18, 21.87], [1.09, 8.65, 22.19], [4.17, 11.75, 22.39], [1.24, 13.39, 23.3], [1.32, 8.26, 23.86], [4.31, 10.11, 24.76], [0.98, 12.95, 24.98], [1.96, 11.71, 25.76], [0.37, 8.76, 25.23], [4.27, 12.74, 25.53], [3.76, 11.03, 26.22], [4.11, 7.49, 25.71], [1.54, 9.09, 26.49], [3.98, 10.32, 37.78], [1.61, 10.32, 37.78], [0.33, 7.96, 37.9], [2.8, 7.96, 36.89], [0.33, 9.16, 35.59], [0.33, 6.74, 35.6], [2.79, 10.31, 35.53], [2.8, 7.95, 34.41], [4.03, 10.31, 33.27], [1.56, 10.31, 33.27], [0.33, 7.95, 33.27], [2.79, 7.97, 32.12], [0.29, 9.16, 30.94], [0.33, 6.75, 30.97], [2.72, 10.31, 30.89], [2.73, 7.95, 29.64], [3.98, 10.35, 28.6], [1.49, 10.21, 28.31], [0.23, 7.93, 28.73], [2.82, 7.98, 27.4], [3.98, 5.6, 37.78], [1.61, 5.6, 37.78], [0.33, 3.24, 37.9], [2.8, 3.23, 36.89], [0.33, 4.44, 35.59], [0.33, 2.01, 35.6], [2.79, 5.59, 35.53], [2.8, 3.23, 34.41], [4.03, 5.59, 33.27], [1.56, 5.59, 33.27], [0.33, 3.23, 33.27], [2.81, 3.22, 32.13], [0.36, 4.43, 30.95], [0.37, 2.01, 30.97], [2.82, 5.58, 30.99], [2.91, 3.23, 29.64], [4.12, 5.53, 28.71], [1.68, 5.65, 28.69], [0.5, 3.24, 28.71], [3.22, 3.53, 27.27], [3.98, 0.88, 37.78], [1.61, 0.88, 37.78], [0.33, 12.68, 37.9], [2.8, 12.68, 36.89], [0.33, 13.88, 35.59], [0.33, 11.46, 35.6], [2.79, 0.87, 35.53], [2.8, 12.67, 34.41], [4.03, 0.87, 33.27], [1.56, 0.87, 33.27], [0.33, 12.67, 33.27], [2.77, 12.67, 32.1], [0.37, 13.87, 30.91], [0.28, 11.48, 30.89], [2.85, 0.87, 30.95], [2.75, 12.68, 29.64], [3.95, 1.01, 28.48], [1.58, 0.76, 28.72], [0.26, 12.69, 28.6], [2.66, 13.02, 27.37]], "largest_force_eV_per_A": 0.051}, "notes_on_the_results": {"warnings": ["Alone, the slab of GeO₂ carries a field, by which its bare levels were moved 0.28 eV.", "Alone, the slab of GeO₂ has states deep in its gap, as a face that isn't fully reconstructed does. Its bare levels, the dipole and the work may therefore be far from a real surface's, and so may the line-up where the crystals hardly bond.", "The Fermi level has reached r²SCAN's own conduction band, whose carriers hold it back, so the barriers are less sure. The edges are read just behind the relaxed atoms.", "The joined cell has rearranged, moving an atom of Ge in GeO₂ by 1.2 Å, and another search could end elsewhere.", "Alone, the slab of GeO₂ has rearranged, moving an atom of O by 1.7 Å. Its bare levels are that slab's, and the work is measured against it."]}, "run_times": ["structure search with the learned potential PET-MAD and D3 (168 atoms): 422 s on 16 vCPUs (Intel Xeon).", "r²SCAN+rVV10 potentials and edges of a bulk crystal in our DFT code (9 atoms): 4 s on 16 vCPUs (AMD EPYC).", "HSE06 band edges of a bulk crystal in our DFT code (9 atoms): 9 s on 16 vCPUs (AMD EPYC).", "r²SCAN+rVV10 relaxation of a slab in our DFT code, 5 runs (60 to 168 atoms): 137 to 2,670 s each on 16 vCPUs (Intel Xeon).", "r²SCAN+rVV10 single point of a slab in our DFT code, 5 runs (60 to 168 atoms): 62 to 1,034 s each on 16 vCPUs (Intel Xeon)."]}